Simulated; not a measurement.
{"series": "Zn at the grain boundaries of Ir (fcc)", "what_changes": "the boundary", "about": "These values are gathered from the members' own records, and the series may have further members that aren't given here. A pair of members is compared in the methods that have both. The methods disagree on it if two put it in opposite orders, each by more than any stated margin, and it's otherwise too close to tell if one is within that margin. Signs are counted likewise. A percentage is null where the mean size is within the margin. Agreement between methods doesn't show that they're right.", "quantities": [{"quantity": "segregation energy, in eV: the guest's lowest form at the boundary less its lowest in the bulk, so negative where it's bound", "methods_and_checks": ["r²SCAN relaxations, from a learned potential's search, with the other methods as single points on those structures, scaled to their own lattices. They're at 0 K, with one guest in a small periodic cell. In our tests on 14 cases in metals, twice the area moved the lowest segregation energy by 0.04 eV on average (6% of the mean size, and at most 0.20 eV), and the change in the work of separation by 0.05 eV on average (5% of the mean size, and at most 0.39 eV). Harder searches on other potentials found a form over 0.05 eV lower, in the bulk or at the boundary, in none of 40 random cases, and on the faces in 1 of 40. This sort missed its lab check, of segregation energies in metals. Differences between guests' enthalpies in one metal were off by 0.43 eV, or 139% of their measured size. The median of three of our higher-energy boundaries stood for a polycrystal. Ours is the lowest site's energy at 0 K, while a measurement is made hot, and averages over many sites."], "members": [{"member": "Σ3 (111)[1-10] symmetric tilt boundary", "r²SCAN": -0.2, "PBEsol": -0.21, "RPBE": -0.19}, {"member": "Σ11 (113)[1-10] symmetric tilt boundary", "r²SCAN": -0.25, "PBEsol": -0.26, "RPBE": -0.23}, {"member": "Σ3 (112)[1-10] symmetric tilt boundary", "r²SCAN": -0.16, "PBEsol": -0.15, "RPBE": -0.14}, {"member": "Σ5 (001) twist boundary", "r²SCAN": -0.33, "PBEsol": -0.35, "RPBE": -0.37}, {"member": "Σ7 (321)[-111] symmetric tilt boundary", "r²SCAN": -0.14, "PBEsol": -0.2, "RPBE": -0.17}, {"member": "Σ9 (114)[1-10] symmetric tilt boundary", "r²SCAN": -0.48, "PBEsol": -0.53, "RPBE": -0.47}, {"member": "Σ5 (210)[001] symmetric tilt boundary", "r²SCAN": -0.37, "PBEsol": -0.44, "RPBE": -0.35}, {"member": "Σ5 (310)[001] symmetric tilt boundary", "r²SCAN": -0.31, "PBEsol": -0.36, "RPBE": -0.38}], "agreement": {"margin": 0.05, "all methods": {"on_each_member's_sign": {"agree": 8, "disagree": 0}, "on_each_pair's_order": {"agree": 21, "disagree": 0, "too_close_to_tell": 7}}, "PBEsol against r²SCAN": {"on_each_member's_sign": {"agree": 8, "disagree": 0}, "on_each_pair's_order": {"agree": 22, "disagree": 0, "too_close_to_tell": 6}, "mean_difference": -0.0325, "mean_absolute_difference_as_percent_of_the_mean_size": 12.5, "mean_absolute_difference_in_changes_between_members_as_percent_of_their_mean_size": 24.7}, "RPBE against r²SCAN": {"on_each_member's_sign": {"agree": 8, "disagree": 0}, "on_each_pair's_order": {"agree": 21, "disagree": 0, "too_close_to_tell": 7}, "mean_difference": -0.0075, "mean_absolute_difference_as_percent_of_the_mean_size": 9.8, "mean_absolute_difference_in_changes_between_members_as_percent_of_their_mean_size": 27.8}}}, {"quantity": "change in the ideal work of separation, in eV for each guest, when the boundary is parted into two free faces, with the guest in its lowest form on or just under either face", "methods_and_checks": ["r²SCAN relaxations, from a learned potential's search, with the other methods as single points on those structures, scaled to their own lattices. They're at 0 K, with one guest in a small periodic cell. In our tests on 14 cases in metals, twice the area moved the lowest segregation energy by 0.04 eV on average (6% of the mean size, and at most 0.20 eV), and the change in the work of separation by 0.05 eV on average (5% of the mean size, and at most 0.39 eV). Harder searches on other potentials found a form over 0.05 eV lower, in the bulk or at the boundary, in none of 40 random cases, and on the faces in 1 of 40. This sort passed its lab check, of the sign of a guest's effect on cohesion in metals. Most of those measurements are loose, and the size of the change is unchecked."], "members": [{"member": "Σ3 (111)[1-10] symmetric tilt boundary", "r²SCAN": -0.42, "PBEsol": -0.49, "RPBE": -0.46}, {"member": "Σ11 (113)[1-10] symmetric tilt boundary", "r²SCAN": -1.0, "PBEsol": -1.13, "RPBE": -1.02}, {"member": "Σ3 (112)[1-10] symmetric tilt boundary", "r²SCAN": -1.06, "PBEsol": -1.21, "RPBE": -1.08}, {"member": "Σ5 (001) twist boundary", "r²SCAN": -0.86, "PBEsol": -0.93, "RPBE": -0.83}, {"member": "Σ7 (321)[-111] symmetric tilt boundary", "r²SCAN": -1.38, "PBEsol": -1.5, "RPBE": -1.32}, {"member": "Σ9 (114)[1-10] symmetric tilt boundary", "note": "The parted cell's thin grains or its second boundary changed as it relaxed. ", "r²SCAN": -0.81, "PBEsol": -0.9, "RPBE": -0.81}, {"member": "Σ5 (210)[001] symmetric tilt boundary", "note": "So its faces are metastable, and the value of a guest that disturbs them is unsure by up to about 0.5 eV.", "r²SCAN": -1.19, "PBEsol": -1.29, "RPBE": -1.18}, {"member": "Σ5 (310)[001] symmetric tilt boundary", "r²SCAN": -1.13, "PBEsol": -1.25, "RPBE": -1.04}], "agreement": {"margin": 0.05, "all methods": {"on_each_member's_sign": {"agree": 8, "disagree": 0}, "on_each_pair's_order": {"agree": 24, "disagree": 0, "too_close_to_tell": 4}}, "PBEsol against r²SCAN": {"on_each_member's_sign": {"agree": 8, "disagree": 0}, "on_each_pair's_order": {"agree": 25, "disagree": 0, "too_close_to_tell": 3}, "mean_difference": -0.106, "mean_absolute_difference_as_percent_of_the_mean_size": 10.8, "mean_absolute_difference_in_changes_between_members_as_percent_of_their_mean_size": 10.2}, "RPBE against r²SCAN": {"on_each_member's_sign": {"agree": 8, "disagree": 0}, "on_each_pair's_order": {"agree": 25, "disagree": 0, "too_close_to_tell": 3}, "mean_difference": 0.0137, "mean_absolute_difference_as_percent_of_the_mean_size": 3.4, "mean_absolute_difference_in_changes_between_members_as_percent_of_their_mean_size": 15.5}}}]}